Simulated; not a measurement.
{"material": "amorphous As₅₇Te₃₈.₇Se₄.₃", "family": "chalcogenide glasses", "design": {"Ge": 0, "As": 57, "Sb": 0, "Si": 0, "Ga": 0, "chalcogens": {"Te": 90, "Se": 10}}, "nominal_atomic_percent": {"As": 57, "Te": 38.7, "Se": 4.3}, "method": "One small cell of this glass, which a learned potential quenched from the melt. r²SCAN-D3 in the DFT code relaxed the atoms without spin, in a cell whose volume the potential had set, and HSE06 was run on the result. A gap lies between a cell's highest filled and lowest empty levels at Γ. The gap without tail states leaves about four orbitals per hundred atoms out of each band. The formation energy is from the elements' crystals, with no correction. The quench is many orders of magnitude faster than any real melt's, and the glass has no hydrogen or pores, so a deposited film may be denser or lighter. This composition may crystallise or unmix when it is really melted. In tests r²SCAN-D3 lowered the potential's resting cells by 20 to 75 meV/atom, so the potential's structures are approximate.", "check_against_measurements": "None of these values has been checked against measurements.", "atoms_in_the_cell": {"As": 46, "Se": 4, "Te": 31}, "shows_crystalline_order": false, "formation_energy_ev_per_atom": 0.107, "r2scan_gap_ev": 0.621, "r2scan_gap_without_tail_states_ev": 1.038, "hse06_gap_ev": 0.94, "hse06_gap_without_tail_states_ev": 1.368, "relaxation": {"converged": true, "steps": 18, "energy_change_ev": -2.565, "largest_force_left_ev_per_angstrom": 0.045}, "structure_from_the_learned_potential": {"cubic_cell_side_angstrom": 13.56, "positions_angstrom": {"As": [[0.52, 2.401, 6.936], [7.622, 5.868, 12.261], [2.273, 8.108, 11.705], [10.398, 2.523, 10.051], [5.497, 3.889, 9.129], [5.279, 5.327, 7.102], [5.839, 11.824, 10.369], [12.643, 5.349, 2.636], [2.472, 7.972, 5.869], [9.205, 9.835, 4.011], [4.457, 5.825, 0.554], [3.999, 5.3, 10.542], [10.227, 10.287, 7.841], [12.368, 10.553, 13.477], [7.844, 10.812, 7.221], [6.853, 9.25, 3.269], [3.919, 3.709, 5.74], [0.975, 9.882, 0.929], [5.219, 12.189, 3.052], [7.991, 10.329, 10.594], [3.401, 0.324, 7.512], [12.596, 1.59, 10.7], [10.916, 2.685, 7.396], [3.98, 9.978, 5.478], [0.681, 7.722, 9.79], [0.753, 7.569, 0.041], [7.942, 0.367, 11.785], [5.92, 4.188, 12.928], [11.56, 0.798, 12.882], [4.462, 1.434, 11.361], [8.558, 11.958, 5.133], [9.532, 2.165, 12.51], [10.994, 4.949, 10.342], [12.673, 2.122, 1.135], [5.318, 12.185, 0.522], [6.631, 8.308, 9.468], [5.943, 7.636, 11.728], [7.354, 0.042, 0.626], [0.313, 5.341, 4.835], [2.767, 3.374, 11.598], [2.873, 2.749, 7.778], [2.262, 10.509, 12.433], [9.69, 12.175, 11.583], [5.578, 5.354, 2.741], [12.248, 8.324, 12.412], [10.547, 7.567, 0.503]], "Se": [[3.453, 10.541, 3.19], [0.757, 2.984, 4.598], [3.879, 0.615, 3.48], [5.844, 8.421, 5.29]], "Te": [[7.652, 5.056, 5.926], [9.635, 8.266, 6.078], [10.142, 8.641, 9.915], [0.074, 11.507, 11.387], [2.476, 4.138, 0.594], [12.014, 11.984, 3.091], [8.964, 11.604, 1.134], [4.56, 9.855, 9.151], [7.41, 9.508, 13.007], [0.102, 9.035, 5.761], [3.545, 0.485, 0.094], [10.417, 4.491, 3.732], [10.732, 12.889, 9.272], [7.875, 4.978, 9.814], [2.382, 6.529, 3.682], [0.911, 13.383, 6.722], [2.772, 13.481, 10.032], [6.95, 13.056, 8.328], [11.972, 7.882, 2.714], [10.618, 1.933, 2.797], [6.85, 3.307, 1.646], [11.087, 12.671, 5.683], [7.618, 6.941, 2.243], [0.669, 9.968, 8.336], [2.359, 6.042, 8.553], [10.972, 5.069, 13.505], [11.438, 5.199, 7.7], [13.525, 4.049, 11.037], [5.531, 1.692, 5.17], [8.302, 2.508, 6.789], [0.472, 0.026, 2.094]]}}, "structure_relaxed_by_dft": {"cubic_cell_side_angstrom": 13.56, "positions_angstrom": {"As": [[0.694, 2.557, 6.325], [7.586, 6.224, 11.969], [2.29, 7.996, 11.697], [10.496, 2.682, 10.332], [5.73, 3.844, 9.129], [5.586, 5.234, 7.093], [5.527, 11.992, 10.165], [12.793, 5.215, 2.099], [2.315, 7.968, 5.764], [9.045, 9.689, 4.302], [4.583, 5.964, 0.482], [4.139, 5.221, 10.491], [10.257, 10.407, 8.1], [12.406, 10.449, 13.139], [7.865, 10.861, 7.467], [6.692, 9.235, 3.525], [4.049, 3.877, 5.693], [0.96, 9.9, 0.817], [5.118, 12.187, 3.281], [7.948, 10.5, 10.849], [3.456, 0.257, 7.191], [12.828, 1.889, 10.804], [11.092, 2.641, 7.77], [3.668, 10.063, 5.542], [0.695, 7.468, 9.833], [0.815, 7.52, 0.109], [8.006, 0.464, 12.213], [6.131, 4.439, 12.868], [11.85, 0.728, 12.821], [4.604, 1.609, 11.776], [8.48, 11.918, 5.309], [9.804, 2.096, 12.819], [11.004, 5.125, 10.634], [12.859, 1.823, 1.236], [5.221, 12.426, 0.77], [6.285, 8.196, 9.173], [5.597, 7.533, 11.296], [7.471, 13.505, 1.047], [0.524, 5.236, 4.23], [2.802, 3.301, 11.446], [2.917, 2.681, 7.531], [2.402, 10.395, 12.348], [9.572, 12.109, 11.848], [5.441, 5.297, 2.725], [12.389, 8.111, 12.285], [10.494, 7.635, 0.263]], "Se": [[3.325, 10.584, 3.201], [1.299, 2.955, 3.962], [3.799, 0.581, 4.003], [5.649, 8.613, 5.603]], "Te": [[7.921, 4.598, 5.919], [9.293, 8.204, 6.419], [9.9, 8.816, 10.208], [0.29, 11.563, 11.259], [2.522, 4.31, 0.277], [11.591, 11.749, 2.924], [8.593, 11.108, 1.189], [4.302, 9.943, 9.043], [6.851, 9.64, 13.051], [13.338, 8.592, 5.964], [3.683, 1.009, 0.606], [10.673, 4.386, 3.349], [10.73, 12.842, 9.589], [7.996, 5.149, 9.622], [2.287, 7.017, 3.311], [0.848, 13.532, 6.74], [3.303, 13.487, 9.974], [6.892, 13.254, 8.322], [11.841, 7.656, 2.537], [10.638, 1.682, 2.6], [6.968, 3.464, 1.614], [11.053, 12.517, 5.678], [7.531, 6.887, 2.64], [0.208, 9.732, 8.511], [2.795, 6.297, 8.444], [10.244, 5.03, 13.451], [11.369, 5.127, 7.72], [13.44, 4.403, 11.299], [5.801, 2.149, 4.756], [8.852, 2.055, 6.448], [0.3, 13.099, 2.226]]}}, "run_times": ["a learned potential's quench at 0.5 K/ps in LAMMPS, 4 melts to a run, 4 runs (400 atoms): 6,192 to 6,253 s each on 4 vCPUs (AMD EPYC).", "a learned potential's quench of 6 small cells in LAMMPS (80 atoms): 255 s on 4 vCPUs (Intel Xeon).", "r²SCAN-D3 relaxation, 6 runs (80 to 81 atoms): 163 to 577 s each on 16 vCPUs (AMD EPYC, Intel Xeon).", "r²SCAN-D3 single point, 6 runs (80 to 81 atoms): 10 to 24 s each on 16 vCPUs (AMD EPYC).", "HSE06 single point, 6 runs (80 to 81 atoms): 35 to 74 s each on 16 vCPUs (AMD EPYC, Intel Xeon)."]}